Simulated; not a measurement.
{"subject": "Diffusion of the Si vacancy along the coincidence interface of Si-terminated NiSi2(111) with Si-terminated 3C-SiC(111)", "series": ["Vacancies, alone or with a guest, diffusing along the coincidence interface of Si-terminated NiSi2(111) with Si-terminated 3C-SiC(111), in which the moving element changes", "Diffusion of the Si vacancy along interfaces of NiSi2 (fluorite), in which the liner or cap changes"], "method": "Plane-wave PAW r²SCAN, at a cutoff of 480 eV, with no spin–orbit coupling, zero-point energy, tunnelling or entropy. The periodic cell has 212 sites and one defect, 11.4 Å from its images. Its size is fixed, as are the atoms at its second interface, 12.8 Å away through the NiSi2 and 10.1 Å on the other side. The perfect crystal's cell has 96 sites, and meshes that are about as dense. A learned potential proposed the defect's forms and the hops between them, some of several atoms at once, from 4.5 Å into the NiSi2, where heights are negative, to 1.0 Å beyond the interface. Any Si site of the SiC in that zone counted as the wire's do. An optimiser of ours then relaxed on r²SCAN's forces the forms that might be lowest, and the forms and saddles of the lowest routes, aiming at 0.03 eV/Å, on 4 k-points and with a Gaussian smearing of 0.25 eV. Those runs had no spin. Each relaxed hop was traced from end to end, in steps that move no atom by more than about 1 Å, so a short one may have no points but its ends and its top. No frequencies were calculated. Each energy is a single point on 24 k-points, with a search for lower electronic states, extrapolated from a smearing of 0.15 eV. There the program solves a few k-points and interpolates to the rest, and the search's trials take a coarser mesh. The other methods are such single points on r²SCAN's deciding structures, on 24 k-points, scaled to their own volume of NiSi2: PBEsol (390 eV, lengths × 1.0007) and RPBE (390 eV, lengths × 1.0174). Lengths, charges and moments are r²SCAN's. A route is a chain of hops that carries the defect on without end, at least partly along the named direction, and its migration barrier is its highest point over that defect's lowest form. Either element could hop into the vacancy, making antisites near it (up to three in the search's starts), so the defect is any such group that lacks one Si atom, and it travels whole. Routes that need a second vacancy are left out. The clean interface has the crystal's composition, and a strongly bound defect may mean that a real one doesn't. Each migration barrier counts from the lowest state in its own cell, so where the interface binds the mover it can have a higher one than the crystal and still carry more.", "known_errors": "In random cases without a gap, a second search, twice as hard and on another potential, changed the easiest direction's value by 0.03 eV on average (2% of the mean value), and by over 0.1 eV in 4 of 32, and the other direction's by 0.02 eV on average (1% of the mean value), and by over 0.1 eV in 3 of 32. In tests, mostly of metals' grain boundaries, a new search in a cell of about twice the area changed the easiest direction's value by 0.15 eV on average (8% of the mean value), and by over 0.1 eV in 7 of 12, and the other direction's by 0.13 eV on average (6% of the mean value), and by over 0.1 eV in 3 of 11. One ordered boundary or interface at 0 K isn't a real one, which is more disordered and has many routes. ", "lab_check": "This sort missed its lab check, of activation energies along wires' interfaces. Differences between liners or caps were off by 0.39 eV, or 128% of their measured size. Real liners and caps are often amorphous, and ours are crystals.", "clean_interface": {"method": "r²SCAN", "surface_cells_of_wire_and_partner": [9, 13], "angle_between_their_shortest_lattice_vectors_deg": 13.9, "wire_strain_percent": 0, "partner_principal_strains_percent": [2.9, 2.9], "wire_thickness_A": 12.8, "partner_thickness_A": 10.1, "wire_atoms_in_a_full_layer": 27, "wire_atoms_added_at_the_interface": 0, "wires_outer_layers": [{"atoms": 27, "spacing_from_the_partners_first_layer_A": 2.88}], "pairs_across_the_interface": {"Ni-C": {"shortest_A": 3.58}, "Ni-Si": {"shortest_A": 2.62, "within_2.82_A": {"pairs_per_nm2": 2.7, "mean_A": 2.62}}, "Si-C": {"shortest_A": 3.05}, "Si-Si": {"shortest_A": 2.33, "within_2.66_A": {"pairs_per_nm2": 8.8, "mean_A": 2.41}}}, "a_layer_of_the_wire": "It has 3 planes, over which its values are means. The outermost plane is 2.20 Å from the partner's first layer.", "work_of_separation_J_m2": 2.63, "work_of_adhesion_against_a_perfect_face_J_m2": 2.63, "work_of_parting_one_layer_within_the_wire_J_m2": 2.3, "found_by": "learned potentials' searches over translations and the number of the wire's formula units, with the lowest forms relaxed in r²SCAN. The orientation and termination were chosen, and the interface was kept sharp."}, "in_the_perfect_crystal": [{"defect": "the Si vacancy", "searched": {"PET-MAD": {"starts": 70, "forms": 37, "paths": 24}, "r²SCAN": {"forms": 8, "paths": 1, "further_tops_looked_at": 1}}, "forms": [{"form": "A", "emptiest_Si_site_before_it_was_emptied": {"neighbours_A": {"Ni": [2.33, 2.33, 2.33, 2.33], "Si": [2.69, 2.69, 2.69, 2.69, 2.69, 2.69]}, "next_atom_beyond_those_A": 3.81, "Voronoi_volume_A3": 14.0}, "nearest_atom_to_that_site_now_A": 2.43, "over_the_lowest_form_eV": {"r²SCAN": 0.0}}, {"form": "B", "antisites": ["Ni on Si, 2.3 Å from the empty site"], "element_of_the_empty_site": "Ni", "emptiest_Ni_site_before_it_was_emptied": {"neighbours_A": {"Si": [2.33, 2.33, 2.33, 2.33, 2.33, 2.33, 2.33, 2.33]}, "next_atom_beyond_those_A": 3.81, "Voronoi_volume_A3": 11.0}, "nearest_atom_to_that_site_now_A": 2.1, "over_the_lowest_form_eV": {"r²SCAN": 0.95}}, {"form": "C", "antisites": ["Ni on Si, 4.7 Å from the empty site", "Si on Ni, 2.3 Å from the empty site"], "element_of_the_empty_site": "Si", "emptiest_Si_site_before_it_was_emptied": {"neighbours_A": {"Ni": [2.33, 2.33, 2.33, 2.33], "Si": [2.69, 2.69, 2.69, 2.69, 2.69, 2.69]}, "next_atom_beyond_those_A": 3.81, "Voronoi_volume_A3": 14.0}, "nearest_atom_to_that_site_now_A": 2.1, "over_the_lowest_form_eV": {"r²SCAN": 1.11}}, {"form": "D", "antisites": ["Ni on Si, 3.8 Å from the empty site", "Si on Ni, 2.3 Å from the empty site"], "element_of_the_empty_site": "Si", "emptiest_Si_site_before_it_was_emptied": {"neighbours_A": {"Ni": [2.33, 2.33, 2.33, 2.33], "Si": [2.69, 2.69, 2.69, 2.69, 2.69, 2.69]}, "next_atom_beyond_those_A": 3.81, "Voronoi_volume_A3": 14.0}, "nearest_atom_to_that_site_now_A": 2.18, "over_the_lowest_form_eV": {"r²SCAN": 1.43}}, {"form": "E", "antisites": ["Ni on Si, 4.5 Å from the empty site"], "element_of_the_empty_site": "Ni", "emptiest_Ni_site_before_it_was_emptied": {"neighbours_A": {"Si": [2.33, 2.33, 2.33, 2.33, 2.33, 2.33, 2.33, 2.33]}, "next_atom_beyond_those_A": 3.81, "Voronoi_volume_A3": 11.0}, "nearest_atom_to_that_site_now_A": 2.18, "over_the_lowest_form_eV": {"r²SCAN": 1.55}}, {"form": "F", "antisites": ["Ni on Si, 2.7 Å from the empty site", "Si on Ni, 2.3 Å from the empty site"], "element_of_the_empty_site": "Si", "emptiest_Si_site_before_it_was_emptied": {"neighbours_A": {"Ni": [2.33, 2.33, 2.33, 2.33], "Si": [2.69, 2.69, 2.69, 2.69, 2.69, 2.69]}, "next_atom_beyond_those_A": 3.81, "Voronoi_volume_A3": 14.0}, "nearest_atom_to_that_site_now_A": 1.91, "over_the_lowest_form_eV": {"r²SCAN": 1.82}}, {"form": "G", "antisites": ["Ni on Si, 4.7 Å from the empty site", "Si on Ni, 2.3 Å from the empty site"], "element_of_the_empty_site": "Si", "emptiest_Si_site_before_it_was_emptied": {"neighbours_A": {"Ni": [2.33, 2.33, 2.33, 2.33], "Si": [2.69, 2.69, 2.69, 2.69, 2.69, 2.69]}, "next_atom_beyond_those_A": 3.81, "Voronoi_volume_A3": 14.0}, "nearest_atom_to_that_site_now_A": 2.2, "over_the_lowest_form_eV": {"r²SCAN": 1.86}}, {"form": "H", "antisites": ["Ni on Si, 4.7 Å from the empty site", "Si on Ni, 4.5 Å from the empty site"], "element_of_the_empty_site": "Si", "emptiest_Si_site_before_it_was_emptied": {"neighbours_A": {"Ni": [2.33, 2.33, 2.33, 2.33], "Si": [2.69, 2.69, 2.69, 2.69, 2.69, 2.69]}, "next_atom_beyond_those_A": 3.81, "Voronoi_volume_A3": 14.0}, "nearest_atom_to_that_site_now_A": 2.42, "over_the_lowest_form_eV": {"r²SCAN": 1.96}}], "main_hops": [{"hop": 1, "between_forms": ["A", "A"], "atoms_that_move_A": [["Si", 2.5]], "Si_at_the_top": {"neighbours_A": {"Ni": [2.12, 2.12]}, "next_atom_beyond_those_A": 2.82, "Voronoi_volume_A3": 17.5, "Bader_charge_e": 0.7}, "top_over_its_two_ends_eV": {"r²SCAN": [1.38, 1.38]}, "top_over_the_lowest_form_eV": {"r²SCAN": 1.38}}], "lowest_route_in_any_direction": {"hops_in_a_repeat": 2, "repeat_A": 3.8, "highest_hop": 1, "migration_barrier_eV": {"r²SCAN": 1.38, "PBEsol": 1.25, "RPBE": 1.2}}}], "at_the_interface": [{"defect": "the Si vacancy", "searched": {"PET-MAD": {"starts": 201, "forms": 122, "paths": 262}, "r²SCAN": {"forms": 10, "paths": 4, "further_tops_looked_at": 22}}, "forms": [{"form": "A", "emptiest_Si_site_before_it_was_emptied": {"height_A": -4.01, "neighbours_A": {"Ni": [2.32, 2.33, 2.34, 2.41], "Si": [2.62, 2.62, 2.69, 2.71, 2.71, 2.82]}, "next_atom_beyond_those_A": 3.66, "Voronoi_volume_A3": 14.2}, "nearest_atom_to_that_site_now_A": 2.4, "over_the_lowest_form_eV": {"r²SCAN": 0.0}}, {"form": "B", "emptiest_Si_site_before_it_was_emptied": {"height_A": -4.29, "neighbours_A": {"Ni": [2.21, 2.31, 2.31, 2.31], "Si": [2.61, 2.61, 2.67, 2.7, 2.8, 2.85]}, "next_atom_beyond_those_A": 3.67, "Voronoi_volume_A3": 13.7}, "nearest_atom_to_that_site_now_A": 1.92, "over_the_lowest_form_eV": {"r²SCAN": 0.06}}, {"form": "C", "emptiest_Si_site_before_it_was_emptied": {"height_A": -1.0, "neighbours_A": {"Ni": [2.27, 2.29, 2.33], "Si": [2.5, 2.56, 2.69, 2.71, 2.73]}, "next_atom_beyond_those_A": 3.05, "Voronoi_volume_A3": 14.3}, "nearest_atom_to_that_site_now_A": 2.05, "over_the_lowest_form_eV": {"r²SCAN": 0.08}}, {"form": "D", "emptiest_Si_site_before_it_was_emptied": {"height_A": -2.57, "neighbours_A": {"Ni": [2.3, 2.31, 2.34, 2.37], "Si": [2.41, 2.62, 2.67, 2.73, 2.77, 2.85]}, "next_atom_beyond_those_A": 3.7, "Voronoi_volume_A3": 13.7}, "nearest_atom_to_that_site_now_A": 1.42, "host_atoms_well_off_their_sites": 1, "over_the_lowest_form_eV": {"r²SCAN": 0.12}}, {"form": "E", "emptiest_Si_site_before_it_was_emptied": {"height_A": -4.13, "neighbours_A": {"Ni": [2.31, 2.34, 2.39, 2.4], "Si": [2.66, 2.67, 2.7, 2.72, 2.79]}, "next_atom_beyond_those_A": 3.67, "Voronoi_volume_A3": 15.4}, "nearest_atom_to_that_site_now_A": 2.43, "over_the_lowest_form_eV": {"r²SCAN": 0.21}}, {"form": "F", "antisites": ["Ni on Si, 2.3 Å from the empty site"], "element_of_the_empty_site": "Ni", "emptiest_Ni_site_before_it_was_emptied": {"height_A": -2.08, "neighbours_A": {"Si": [2.21, 2.25, 2.25, 2.28, 2.3, 2.3, 2.33]}, "next_atom_beyond_those_A": 3.58, "Voronoi_volume_A3": 11.7}, "nearest_atom_to_that_site_now_A": 1.88, "over_the_lowest_form_eV": {"r²SCAN": 0.32}}, {"form": "G", "emptiest_Si_site_before_it_was_emptied": {"height_A": -2.57, "neighbours_A": {"Ni": [2.3, 2.31, 2.34, 2.37], "Si": [2.41, 2.62, 2.67, 2.73, 2.77, 2.85]}, "next_atom_beyond_those_A": 3.7, "Voronoi_volume_A3": 13.7}, "nearest_atom_to_that_site_now_A": 1.51, "host_atoms_well_off_their_sites": 2, "over_the_lowest_form_eV": {"r²SCAN": 0.37}}, {"form": "H", "emptiest_Si_site_before_it_was_emptied": {"height_A": -2.44, "neighbours_A": {"Ni": [2.33, 2.33, 2.33, 2.35], "Si": [2.69, 2.69, 2.69, 2.71, 2.71, 2.71]}, "next_atom_beyond_those_A": 3.77, "Voronoi_volume_A3": 14.0}, "nearest_atom_to_that_site_now_A": 2.4, "over_the_lowest_form_eV": {"r²SCAN": 0.38}}, {"form": "I", "antisites": ["Ni on Si, 2.3 Å from the empty site"], "element_of_the_empty_site": "Ni", "emptiest_Ni_site_before_it_was_emptied": {"height_A": -2.08, "neighbours_A": {"Si": [2.21, 2.25, 2.25, 2.28, 2.3, 2.3, 2.33]}, "next_atom_beyond_those_A": 3.58, "Voronoi_volume_A3": 11.7}, "nearest_atom_to_that_site_now_A": 1.94, "over_the_lowest_form_eV": {"r²SCAN": 0.6}}], "main_hops": [{"hop": 1, "between_forms": ["E", "E"], "atoms_that_move_A": [["Si", 2.55], ["Si", 2.47]], "Si_at_the_top": {"height_A": -4.68, "neighbours_A": {"Ni": [2.09, 2.13]}, "next_atom_beyond_those_A": 2.69, "Voronoi_volume_A3": 19.0}, "top_over_its_two_ends_eV": {"r²SCAN": [1.0, 1.0]}, "top_over_the_lowest_form_eV": {"r²SCAN": 1.22}}, {"hop": 2, "between_forms": ["A", "H"], "atoms_that_move_A": [["Si", 2.46]], "Si_at_the_top": {"height_A": -3.17, "neighbours_A": {"Ni": [2.16, 2.16]}, "next_atom_beyond_those_A": 2.62, "Voronoi_volume_A3": 17.2}, "top_over_its_two_ends_eV": {"r²SCAN": [1.34, 0.97]}, "top_over_the_lowest_form_eV": {"r²SCAN": 1.34}}, {"hop": 3, "between_forms": ["D", "E"], "atoms_that_move_A": [["Si", 2.57], ["Si", 1.27]], "Si_at_the_top": {"height_A": -3.24, "neighbours_A": {"Ni": [2.24, 2.26], "Si": [2.44]}, "next_atom_beyond_those_A": 2.95, "Voronoi_volume_A3": 18.7}, "top_over_its_two_ends_eV": {"r²SCAN": [1.25, 1.15]}, "top_over_the_lowest_form_eV": {"r²SCAN": 1.36}}, {"hop": 4, "between_forms": ["A", "D"], "atoms_that_move_A": [["Si", 2.29], ["Si", 1.32]], "Si_at_the_top": {"height_A": -3.32, "neighbours_A": {"Ni": [2.2, 2.25]}, "next_atom_beyond_those_A": 2.55, "Voronoi_volume_A3": 16.4, "Bader_charge_e": 0.44}, "top_over_its_two_ends_eV": {"r²SCAN": [1.37, 1.26]}, "top_over_the_lowest_form_eV": {"r²SCAN": 1.37}}], "lowest_route_along_[-101]": {"hops_in_a_repeat": 7, "repeat_A": {"[-101]": 5.71, "[1-21]": 9.89}, "highest_hop": 4, "migration_barrier_eV": {"r²SCAN": 1.37, "PBEsol": 1.2, "RPBE": 1.1}}, "lowest_route_along_[1-21]": {"hops_in_a_repeat": 7, "repeat_A": {"[-101]": 5.71, "[1-21]": 9.89}, "highest_hop": 4, "migration_barrier_eV": {"r²SCAN": 1.37, "PBEsol": 1.2, "RPBE": 1.1}}}], "result": {"in the perfect crystal": {"migration_barrier_eV": {"r²SCAN": 1.38, "PBEsol": 1.25, "RPBE": 1.2}}, "along [-101]": {"migration_barrier_eV": {"r²SCAN": 1.37, "PBEsol": 1.2, "RPBE": 1.1}}, "along [1-21]": {"migration_barrier_eV": {"r²SCAN": 1.37, "PBEsol": 1.2, "RPBE": 1.1}}, "segregation_energy_eV_negative_if_bound": {"r²SCAN": 0.31, "PBEsol": 0.15, "RPBE": 0.06}, "easiest_top_over_the_lowest_state_in_the_perfect_crystal_eV": {"r²SCAN": 1.69, "PBEsol": 1.35, "RPBE": 1.16}, "easiest_direction_less_the_perfect_crystal_eV": {"r²SCAN": -0.01, "PBEsol": -0.04, "RPBE": -0.1}, "agreement": "In RPBE the migration barrier is lower along the interface. In r²SCAN and PBEsol the difference is within 0.05 eV of zero. They span 0.09 eV, or 90% of the largest.", "with_the_segregation_energy_counted": {"about": "That difference plus the segregation energy is the change in the activation energy of the flux that this defect carries, while it's dilute and in equilibrium with the perfect crystal. A strongly bound one soon fills its sites, and then gains less. Another defect may carry more.", "easiest_direction_less_the_perfect_crystal_eV": {"r²SCAN": 0.3, "PBEsol": 0.11, "RPBE": -0.04}, "agreement": "In r²SCAN and PBEsol that flux has a higher activation energy along the interface. In RPBE the difference is within 0.05 eV of zero. They span 0.34 eV, or 113% of the largest."}, "log10_rates": {"about": "The common logarithm of (kT/h) exp(−E/kT), per second, with that migration barrier as E. The prefactor is assumed, and entropies and correlation are left out, so it may be off by a few powers of ten. It's for a defect that is already there.", "at_100_C": {"easiest direction": {"r²SCAN": -5.6, "PBEsol": -3.3, "RPBE": -2.0, "spread": 3.6}, "perfect crystal": {"r²SCAN": -5.7, "PBEsol": -4.0, "RPBE": -3.3, "spread": 2.4}}, "at_400_C": {"easiest direction": {"r²SCAN": 2.9, "PBEsol": 4.2, "RPBE": 4.9, "spread": 2.0}, "perfect crystal": {"r²SCAN": 2.8, "PBEsol": 3.8, "RPBE": 4.2, "spread": 1.4}}}}, "structures": {"of": "the Si vacancy, at the interface, relaxed in r²SCAN", "cell_A": [[11.424, 0.0, 0.0], [-5.712, 9.8935, 0.0], [0.0, 0.0, 22.908]], "interface_at_z_A": 11.45, "symbols": "Ni Ni Ni Ni Ni Ni Ni Ni Ni C C C C C C C C C C C C C Si Si Si Si Si Si Si Si Si Si Si Si Si Si Si Si Si Si Si Si Si Si Si Si Si Si Si Si Si Si Si Ni Ni Ni Ni Ni Ni Ni Ni Ni Ni Ni Ni Ni Ni Ni Ni Ni Ni Ni Ni Ni Ni Ni Ni Ni Ni Ni C C C C C C C C C C C C C C C C C C C C C C C C C C C C C C C C C C C C C C C Si Si Si Si Si Si Si Si Si Si Si Si Si Si Si Si Si Si Si Si Si Si Si Si Si Si Si Si Si Si Si Si Si Si Si Si Si Si Si Si Si Si Si Si Si Si Si Si Si Si Si Si Si Si Si Si Si Si Si Si Si Si Si Si Si Si Si Si Si Si Si Si Si Si Si Si Si Si Si Si Si Si Si Si Si Si Si Si Si Si Si Si", "lowest_form_A": [[3.66, 8.98, 0.47], [7.67, 2.33, 0.01], [5.58, 5.47, 0.01], [-3.89, 8.56, 0.47], [0.25, 2.24, 0.47], [-1.8, 5.4, 0.63], [-0.13, 8.75, 0.63], [3.9, 2.08, 0.01], [1.94, 5.62, 0.63], [-1.0, 3.55, 20.67], [1.23, 1.18, 20.57], [2.13, 4.17, 20.68], [-2.13, 8.99, 20.67], [4.43, 2.07, 20.75], [5.3, 5.02, 20.75], [0.0, 6.59, 20.71], [1.03, 9.65, 20.68], [7.42, 2.79, 20.75], [-3.16, 5.96, 20.68], [3.14, 7.24, 20.67], [9.78, 0.46, 20.57], [6.13, 8.23, 20.57], [-5.71, 9.89, 22.24], [-1.51, 3.4, 22.5], [-3.6, 6.38, 22.5], [-2.0, 9.5, 22.5], [1.99, 3.57, 22.5], [0.0, 6.59, 22.61], [1.63, 9.82, 22.5], [5.72, 3.29, 22.28], [3.52, 6.87, 22.5], [9.62, 1.26, 0.92], [7.59, 4.41, 0.99], [5.52, 7.69, 0.92], [2.0, 0.93, 0.92], [0.13, 4.41, 1.19], [-1.94, 7.57, 1.19], [5.74, 1.11, 0.99], [3.81, 4.36, 0.99], [1.83, 7.79, 1.19], [9.19, 2.22, 20.1], [-5.71, 9.89, 19.83], [0.78, 2.96, 20.07], [-3.53, 7.74, 20.07], [3.04, 0.82, 20.1], [3.93, 3.79, 20.1], [-1.38, 5.36, 20.13], [-0.37, 8.4, 20.13], [6.18, 1.5, 20.1], [7.04, 4.59, 20.1], [1.76, 6.01, 20.13], [2.77, 9.08, 20.07], [4.91, 6.85, 20.1], [5.66, 7.62, 3.36], [9.48, 1.16, 3.36], [7.57, 4.39, 3.34], [-1.93, 7.66, 3.56], [1.99, 1.09, 3.39], [0.04, 4.38, 3.56], [1.91, 7.73, 3.55], [5.73, 1.14, 3.35], [3.84, 4.35, 3.35], [7.57, 6.58, 6.51], [-5.71, 9.88, 6.34], [-1.86, 3.22, 6.48], [0.07, 6.62, 6.62], [-1.89, 9.84, 6.54], [1.94, 3.34, 6.55], [3.77, 6.59, 6.54], [7.54, -0.01, 6.56], [5.72, 3.29, 6.4], [-1.78, 5.36, 9.98], [-3.88, 8.62, 9.66], [0.19, 2.17, 9.63], [1.96, 5.62, 9.84], [-0.15, 8.74, 9.85], [3.88, 2.14, 9.36], [5.66, 5.45, 9.37], [3.72, 8.92, 9.65], [7.62, 2.27, 9.37], [-2.16, 8.96, 13.15], [0.0, 6.59, 13.04], [0.89, 9.61, 13.16], [2.18, 4.32, 13.16], [3.14, 7.29, 13.16], [9.64, 0.42, 13.2], [4.36, 2.06, 13.16], [5.32, 5.09, 13.16], [6.24, 8.14, 13.21], [1.26, 1.34, 13.21], [7.46, 2.74, 13.16], [-3.06, 5.85, 13.17], [-0.96, 3.54, 13.16], [-1.74, 7.12, 15.65], [0.42, 4.82, 15.65], [1.33, 7.84, 15.65], [2.62, 2.56, 15.69], [3.53, 5.56, 15.68], [4.41, 8.58, 15.65], [4.85, 0.26, 15.68], [5.72, 3.3, 15.68], [6.62, 6.34, 15.69], [-3.92, 9.42, 15.65], [7.9, 0.99, 15.69], [8.77, 4.06, 15.68], [-0.48, 1.78, 15.65], [-1.34, 5.34, 18.21], [0.82, 3.04, 18.17], [1.76, 6.05, 18.21], [3.09, 0.8, 18.18], [3.96, 3.81, 18.2], [4.87, 6.82, 18.19], [-0.41, 8.38, 18.21], [6.15, 1.52, 18.2], [7.04, 4.56, 18.2], [-3.49, 7.66, 18.17], [2.67, 9.08, 18.17], [9.19, 2.27, 18.18], [-5.71, 9.89, 18.0], [-3.82, 8.74, 2.7], [0.04, 2.2, 2.7], [-1.86, 5.47, 2.83], [-0.04, 8.77, 2.83], [3.83, 2.17, 2.44], [1.91, 5.53, 2.83], [3.78, 8.82, 2.69], [7.63, 2.22, 2.44], [5.69, 5.48, 2.44], [-5.71, 9.88, 4.08], [-1.9, 3.31, 4.21], [7.58, 6.56, 4.22], [-1.88, 9.86, 4.23], [1.93, 3.28, 4.23], [0.0, 6.59, 4.33], [7.61, 0.03, 4.22], [5.73, 3.3, 4.12], [3.79, 6.57, 4.21], [-1.92, 7.59, 5.92], [1.92, 1.1, 5.76], [-0.03, 4.41, 5.91], [1.91, 7.72, 5.85], [5.7, 1.09, 5.7], [3.82, 4.4, 5.69], [5.69, 7.67, 5.73], [9.5, 1.08, 5.73], [7.68, 4.41, 5.74], [-3.89, 8.76, 7.34], [0.03, 2.13, 7.32], [-0.03, 8.74, 7.44], [3.84, 2.17, 7.16], [1.89, 5.51, 7.44], [3.85, 8.86, 7.33], [7.63, 2.23, 7.16], [5.7, 5.46, 7.16], [-0.06, 6.53, 8.94], [-1.96, 9.78, 8.87], [2.0, 3.35, 8.9], [3.78, 6.67, 8.88], [7.52, 0.04, 8.9], [5.72, 3.29, 8.75], [7.73, 6.43, 8.82], [-5.71, 9.88, 10.32], [-1.79, 3.36, 8.81], [-2.04, 7.54, 10.41], [2.18, 1.01, 10.31], [0.18, 4.29, 10.42], [1.87, 7.86, 10.41], [5.77, 1.18, 10.27], [3.88, 4.3, 10.26], [5.56, 7.47, 10.3], [9.47, 1.4, 10.28], [7.54, 4.39, 10.27], [-3.42, 7.65, 12.56], [-1.36, 5.32, 12.42], [-0.43, 8.4, 12.42], [0.79, 3.12, 12.57], [1.79, 6.06, 12.43], [2.62, 9.01, 12.55], [2.99, 0.82, 12.58], [3.96, 3.85, 12.58], [4.94, 6.89, 12.57], [-5.71, 9.89, 12.65], [6.12, 1.49, 12.57], [7.07, 4.55, 12.57], [9.22, 2.18, 12.57], [-3.06, 5.84, 15.06], [-0.92, 3.55, 15.05], [0.0, 6.59, 14.99], [1.3, 1.3, 15.08], [2.18, 4.32, 15.06], [3.1, 7.32, 15.05], [-2.17, 8.91, 15.05], [4.38, 2.04, 15.07], [5.3, 5.08, 15.07], [6.2, 8.12, 15.08], [0.88, 9.62, 15.06], [7.47, 2.77, 15.07], [9.65, 0.46, 15.08], [8.78, 4.06, 17.58], [-0.48, 1.78, 17.52], [0.41, 4.82, 17.57], [-3.93, 9.41, 17.52], [2.62, 2.55, 17.58], [3.52, 5.57, 17.58], [-1.74, 7.12, 17.57], [4.84, 0.26, 17.58], [5.72, 3.3, 17.59], [6.62, 6.35, 17.58], [1.33, 7.83, 17.57], [7.91, 0.98, 17.58], [4.41, 8.59, 17.52]], "top_of_the_easiest_route_A": [[3.66, 8.98, 0.47], [7.67, 2.33, 0.01], [5.58, 5.47, 0.01], [-3.89, 8.56, 0.47], [0.25, 2.24, 0.47], [-1.8, 5.4, 0.63], [-0.13, 8.75, 0.63], [3.9, 2.08, 0.01], [1.94, 5.62, 0.63], [-1.0, 3.55, 20.67], [1.23, 1.18, 20.57], [2.13, 4.17, 20.68], [-2.13, 8.99, 20.67], [4.43, 2.07, 20.75], [5.3, 5.02, 20.75], [0.0, 6.59, 20.71], [1.03, 9.65, 20.68], [7.42, 2.79, 20.75], [-3.16, 5.96, 20.68], [3.14, 7.24, 20.67], [9.78, 0.46, 20.57], [6.13, 8.23, 20.57], [-5.71, 9.89, 22.24], [-1.51, 3.4, 22.5], [-3.6, 6.38, 22.5], [-2.0, 9.5, 22.5], [1.99, 3.57, 22.5], [0.0, 6.59, 22.61], [1.63, 9.82, 22.5], [5.72, 3.29, 22.28], [3.52, 6.87, 22.5], [9.62, 1.26, 0.92], [7.59, 4.41, 0.99], [5.52, 7.69, 0.92], [2.0, 0.93, 0.92], [0.13, 4.41, 1.19], [-1.94, 7.57, 1.19], [5.74, 1.11, 0.99], [3.81, 4.36, 0.99], [1.83, 7.79, 1.19], [9.19, 2.22, 20.1], [-5.71, 9.89, 19.83], [0.78, 2.96, 20.07], [-3.53, 7.74, 20.07], [3.04, 0.82, 20.1], [3.93, 3.79, 20.1], [-1.38, 5.36, 20.13], [-0.37, 8.4, 20.13], [6.18, 1.5, 20.1], [7.04, 4.59, 20.1], [1.76, 6.01, 20.13], [2.77, 9.08, 20.07], [4.91, 6.85, 20.1], [5.67, 7.55, 3.38], [9.48, 1.09, 3.35], [7.55, 4.34, 3.3], [-1.94, 7.61, 3.58], [1.98, 1.03, 3.39], [0.04, 4.33, 3.55], [1.9, 7.67, 3.55], [5.72, 1.08, 3.35], [3.83, 4.3, 3.33], [7.61, 6.39, 6.57], [-5.71, 9.74, 6.34], [-1.87, 3.15, 6.37], [0.05, 6.54, 6.64], [-1.91, 9.74, 6.55], [1.95, 3.25, 6.52], [3.76, 6.49, 6.53], [7.54, -0.09, 6.54], [5.72, 3.19, 6.39], [-1.68, 5.18, 10.14], [-3.87, 8.46, 9.72], [0.26, 1.98, 9.55], [1.91, 5.47, 9.79], [-0.15, 8.66, 9.86], [3.86, 2.03, 9.38], [5.6, 5.36, 9.39], [3.66, 8.69, 9.62], [7.61, 2.3, 9.33], [-2.16, 8.97, 13.15], [0.01, 6.62, 13.08], [0.9, 9.64, 13.14], [2.2, 4.37, 13.2], [3.14, 7.34, 13.17], [9.64, 0.51, 13.12], [4.37, 2.07, 13.15], [5.31, 5.11, 13.18], [6.23, 8.17, 13.2], [1.26, 1.36, 13.19], [7.47, 2.79, 13.18], [-3.07, 5.88, 13.2], [-0.92, 3.61, 13.25], [-1.73, 7.14, 15.66], [0.43, 4.86, 15.69], [1.34, 7.86, 15.66], [2.63, 2.58, 15.69], [3.53, 5.6, 15.7], [4.41, 8.62, 15.63], [4.86, 0.28, 15.67], [5.71, 3.32, 15.69], [6.62, 6.37, 15.7], [-3.92, 9.44, 15.64], [7.91, 1.01, 15.68], [8.77, 4.08, 15.7], [-0.47, 1.81, 15.65], [-1.34, 5.36, 18.21], [0.83, 3.05, 18.17], [1.76, 6.07, 18.22], [3.09, 0.81, 18.18], [3.96, 3.82, 18.2], [4.87, 6.84, 18.19], [-0.4, 8.39, 18.21], [6.16, 1.52, 18.2], [7.04, 4.58, 18.2], [-3.49, 7.67, 18.17], [2.68, 9.1, 18.17], [9.2, 2.28, 18.19], [-5.7, 9.9, 18.0], [-3.83, 8.69, 2.7], [0.04, 2.15, 2.7], [-1.87, 5.42, 2.82], [-0.05, 8.71, 2.83], [3.82, 2.13, 2.44], [1.9, 5.49, 2.83], [3.79, 8.75, 2.7], [7.62, 2.17, 2.44], [5.68, 5.45, 2.42], [-5.72, 9.81, 4.08], [-1.92, 3.26, 4.13], [7.59, 6.49, 4.24], [-1.9, 9.8, 4.24], [1.93, 3.22, 4.22], [-0.01, 6.53, 4.34], [7.6, -0.02, 4.21], [5.71, 3.24, 4.11], [3.78, 6.51, 4.21], [-1.93, 7.51, 5.93], [1.9, 1.01, 5.77], [-0.01, 4.33, 5.9], [1.9, 7.64, 5.86], [5.68, 1.0, 5.7], [3.82, 4.31, 5.68], [5.72, 7.54, 5.76], [9.51, 0.97, 5.73], [7.63, 4.27, 5.65], [-3.89, 8.64, 7.36], [-0.01, 2.01, 7.31], [-0.01, 8.69, 7.47], [3.83, 2.08, 7.16], [1.87, 5.41, 7.42], [3.83, 8.76, 7.35], [7.65, 2.13, 7.15], [5.66, 5.37, 7.18], [-0.07, 6.43, 8.96], [-1.97, 9.67, 8.89], [1.99, 3.22, 8.86], [3.73, 6.53, 8.86], [7.6, 0.03, 8.92], [5.66, 3.2, 8.74], [7.63, 6.31, 8.89], [-5.83, 9.8, 10.23], [-2.32, 4.38, 8.14], [-2.0, 7.41, 10.43], [2.14, 0.85, 10.31], [0.28, 4.03, 10.46], [1.82, 7.71, 10.39], [5.8, 1.13, 10.25], [3.84, 4.19, 10.27], [5.49, 7.41, 10.32], [9.61, 2.66, 10.25], [7.46, 4.32, 10.33], [-3.43, 7.67, 12.55], [-1.36, 5.35, 12.49], [-0.42, 8.42, 12.42], [0.82, 3.16, 12.64], [1.79, 6.12, 12.48], [2.65, 9.07, 12.51], [3.0, 0.83, 12.56], [3.95, 3.87, 12.6], [4.93, 6.9, 12.59], [-5.71, 9.93, 12.58], [6.14, 1.52, 12.56], [7.06, 4.58, 12.62], [9.24, 2.32, 12.58], [-3.06, 5.87, 15.09], [-0.9, 3.59, 15.1], [0.01, 6.62, 15.02], [1.3, 1.32, 15.08], [2.2, 4.36, 15.09], [3.1, 7.35, 15.06], [-2.17, 8.93, 15.04], [4.39, 2.06, 15.07], [5.29, 5.1, 15.09], [6.2, 8.15, 15.08], [0.89, 9.64, 15.05], [7.47, 2.79, 15.08], [9.65, 0.51, 15.04], [8.78, 4.07, 17.6], [-0.47, 1.79, 17.53], [0.42, 4.84, 17.59], [-3.92, 9.43, 17.52], [2.62, 2.56, 17.58], [3.53, 5.59, 17.6], [-1.74, 7.14, 17.58], [4.84, 0.27, 17.58], [5.72, 3.31, 17.59], [6.62, 6.37, 17.59], [1.34, 7.85, 17.58], [7.91, 1.0, 17.58], [4.41, 8.61, 17.52]]}, "run_times": ["search for forms and paths on the learned potential PET-MAD (211 atoms): 5,680 s on 16 vCPUs (AMD EPYC).", "r²SCAN relaxations of forms, paths and saddles in the DFT code, 27 runs (95 to 211 atoms): 145 to 1,762 s each on 8 vCPUs (AMD EPYC, Intel Xeon).", "search for forms and paths on the learned potential PET-MAD, 9 runs (95 to 211 atoms): 4 to 4,764 s each on 8 vCPUs (AMD EPYC, Intel Xeon).", "r²SCAN single point, with a search for lower electronic states, in the DFT code, 13 runs (211 atoms): 31 to 41 s each on one H200.", "PBEsol stresses of the perfect crystal, for its lattice, in the DFT code (3 atoms): 6 s on 16 vCPUs (AMD EPYC).", "PBEsol single point, with a search for lower electronic states, in the DFT code, 3 runs (211 atoms): 18 to 20 s each on one H200.", "RPBE stresses of the perfect crystal, for its lattice, in the DFT code (3 atoms): 6 s on 16 vCPUs (AMD EPYC).", "RPBE single point, with a search for lower electronic states, in the DFT code, 3 runs (211 atoms): 19 s each on one H200.", "r²SCAN single point, with a search for lower electronic states, in the DFT code (212 atoms): 696 s on 16 vCPUs (AMD EPYC).", "PBEsol single point, with a search for lower electronic states, in the DFT code (212 atoms): 329 s on 16 vCPUs (AMD EPYC).", "RPBE single point, with a search for lower electronic states, in the DFT code (212 atoms): 339 s on 16 vCPUs (AMD EPYC).", "r²SCAN single point, with a search for lower electronic states, in the DFT code, 10 runs (95 to 96 atoms): 284 to 520 s each on 8 vCPUs (AMD EPYC, Intel Xeon).", "PBEsol single point, with a search for lower electronic states, in the DFT code, 3 runs (95 to 96 atoms): 179 to 192 s each on 8 vCPUs (AMD EPYC).", "RPBE single point, with a search for lower electronic states, in the DFT code, 3 runs (95 to 96 atoms): 246 to 262 s each on 8 vCPUs (AMD EPYC)."]}